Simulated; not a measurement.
{"series": "Wet etching by water, helped by H₃PO₄, with 3 further water molecules: Si(GeH₃)–GeH₃, with H or OH on the centre", "what_changes": "the number of OH groups on the centre", "about": "These values are gathered from the members' own records, and the series may have further members that aren't given here. A pair of members is compared in the methods that have both. The methods disagree on it if two put it in opposite orders, each by more than any stated margin, and it's otherwise too close to tell if one is within that margin. Signs are counted likewise. A percentage is null where the mean size is within the margin. Agreement between methods doesn't show that they're right.", "quantities": [{"quantity": "the free-energy barrier at 25 °C, in kJ/mol, as the largest rise from the separate reactants, their complex or an intermediate", "methods_and_checks": ["Each cluster is a free molecule, whose name gives the bond that breaks after a dash, or as atoms 1 and 2 of its SMILES, and one step's rate isn't a film's etch rate. The functionals' values are def2-TZVPD single points by PySCF 2.15.1, in SMD water unless another continuum is named, on B3LYP-D4's structures, which a learned potential proposed, and with B3LYP-D4's vibrations. Any CCSD(T) is Psi4 1.11's DLPNO, with MP2's correction to the basis limit and ωB97M-V's solvation. The separate reactants are the cluster alone, and the etchant with its waters, each at 1 mol/L but for water, which is pure. Every method's barrier is along the path whose top is the lowest found by ωB97M-V, though it may start from a minimum beside that path, and every method's highest free energy is on that same path, which needn't be the lowest by the other methods. These calculations missed their check against measurements. ωB97M-V's barriers are 13 kJ/mol (17%) off on average for molecules in water, and order 49 of 53 clearly different pairs rightly, but its differences are about as far off as the measured ones are large. Against films' etch rates it's 27 kJ/mol (30%) off for Si, Ge and their compounds, and 44 (54%) too low for metals' oxides. It orders only 24 of 35 clear pairs of films rightly, and wrongly makes nitride faster than silica in dilute HF, and Ge slower than Si in H₂O₂.", "Water's own path also runs in such a bath, so a barrier above water's doesn't mean that this etchant slows the step."], "members": [{"member": "SiH₂(GeH₃)–GeH₃", "note": "Direct. Its record lists a doubt.", "ωB97M-V": 133.2, "PBE0-D3(BJ)": 134.4, "r²SCAN-D4": 131.1, "LC-ωPBE-D3(BJ)": 145.2, "ωB97M-V in C-PCM": 137.5}, {"member": "SiH(GeH₃)(OH)–GeH₃", "note": "Direct.", "ωB97M-V": 97.2, "PBE0-D3(BJ)": 92.5, "r²SCAN-D4": 90.7, "LC-ωPBE-D3(BJ)": 109.7, "ωB97M-V in C-PCM": 101.6}, {"member": "Si(GeH₃)(OH)₂–GeH₃", "note": "Associative.", "ωB97M-V": 86.0, "PBE0-D3(BJ)": 79.9, "r²SCAN-D4": 74.9, "LC-ωPBE-D3(BJ)": 97.6, "ωB97M-V in C-PCM": 81.9}], "agreement": {"margin": 4.0, "all methods": {"on_each_member's_sign": {"agree": 3, "disagree": 0}, "on_each_pair's_order": {"agree": 3, "disagree": 0}}, "PBE0-D3(BJ) against ωB97M-V": {"on_each_member's_sign": {"agree": 3, "disagree": 0}, "on_each_pair's_order": {"agree": 3, "disagree": 0}, "mean_difference": -3.2, "mean_absolute_difference_as_percent_of_the_mean_size": 3.8, "mean_absolute_difference_in_changes_between_members_as_percent_of_their_mean_size": 15.5}, "r²SCAN-D4 against ωB97M-V": {"on_each_member's_sign": {"agree": 3, "disagree": 0}, "on_each_pair's_order": {"agree": 3, "disagree": 0}, "mean_difference": -6.57, "mean_absolute_difference_as_percent_of_the_mean_size": 6.2, "mean_absolute_difference_in_changes_between_members_as_percent_of_their_mean_size": 19.1}, "LC-ωPBE-D3(BJ) against ωB97M-V": {"on_each_member's_sign": {"agree": 3, "disagree": 0}, "on_each_pair's_order": {"agree": 3, "disagree": 0}, "mean_difference": 12.0, "mean_absolute_difference_as_percent_of_the_mean_size": 11.4, "mean_absolute_difference_in_changes_between_members_as_percent_of_their_mean_size": 1.9}, "ωB97M-V in C-PCM against ωB97M-V": {"on_each_member's_sign": {"agree": 3, "disagree": 0}, "on_each_pair's_order": {"agree": 3, "disagree": 0}, "mean_difference": 1.53, "mean_absolute_difference_as_percent_of_the_mean_size": 4.0, "mean_absolute_difference_in_changes_between_members_as_percent_of_their_mean_size": 18.0}}}, {"quantity": "the path's highest free energy above the separate reactants at 25 °C, in kJ/mol", "methods_and_checks": ["Each cluster is a free molecule, whose name gives the bond that breaks after a dash, or as atoms 1 and 2 of its SMILES, and one step's rate isn't a film's etch rate. The functionals' values are def2-TZVPD single points by PySCF 2.15.1, in SMD water unless another continuum is named, on B3LYP-D4's structures, which a learned potential proposed, and with B3LYP-D4's vibrations. Any CCSD(T) is Psi4 1.11's DLPNO, with MP2's correction to the basis limit and ωB97M-V's solvation. The separate reactants are the cluster alone, and the etchant with its waters, each at 1 mol/L but for water, which is pure. Every method's barrier is along the path whose top is the lowest found by ωB97M-V, though it may start from a minimum beside that path, and every method's highest free energy is on that same path, which needn't be the lowest by the other methods. These calculations missed their check against measurements. ωB97M-V's barriers are 13 kJ/mol (17%) off on average for molecules in water, and order 49 of 53 clearly different pairs rightly, but its differences are about as far off as the measured ones are large. Against films' etch rates it's 27 kJ/mol (30%) off for Si, Ge and their compounds, and 44 (54%) too low for metals' oxides. It orders only 24 of 35 clear pairs of films rightly, and wrongly makes nitride faster than silica in dilute HF, and Ge slower than Si in H₂O₂.", "Water's own path also runs in such a bath, so a barrier above water's doesn't mean that this etchant slows the step."], "members": [{"member": "SiH₂(GeH₃)–GeH₃", "ωB97M-V": 133.2, "PBE0-D3(BJ)": 134.4, "r²SCAN-D4": 131.1, "LC-ωPBE-D3(BJ)": 145.2, "ωB97M-V in C-PCM": 137.5}, {"member": "SiH(GeH₃)(OH)–GeH₃", "ωB97M-V": 97.2, "PBE0-D3(BJ)": 92.5, "r²SCAN-D4": 90.7, "LC-ωPBE-D3(BJ)": 109.7, "ωB97M-V in C-PCM": 101.6}, {"member": "Si(GeH₃)(OH)₂–GeH₃", "ωB97M-V": 86.0, "PBE0-D3(BJ)": 79.9, "r²SCAN-D4": 74.9, "LC-ωPBE-D3(BJ)": 97.6, "ωB97M-V in C-PCM": 81.9}], "agreement": {"margin": 4.0, "all methods": {"on_each_member's_sign": {"agree": 3, "disagree": 0}, "on_each_pair's_order": {"agree": 3, "disagree": 0}}, "PBE0-D3(BJ) against ωB97M-V": {"on_each_member's_sign": {"agree": 3, "disagree": 0}, "on_each_pair's_order": {"agree": 3, "disagree": 0}, "mean_difference": -3.2, "mean_absolute_difference_as_percent_of_the_mean_size": 3.8, "mean_absolute_difference_in_changes_between_members_as_percent_of_their_mean_size": 15.5}, "r²SCAN-D4 against ωB97M-V": {"on_each_member's_sign": {"agree": 3, "disagree": 0}, "on_each_pair's_order": {"agree": 3, "disagree": 0}, "mean_difference": -6.57, "mean_absolute_difference_as_percent_of_the_mean_size": 6.2, "mean_absolute_difference_in_changes_between_members_as_percent_of_their_mean_size": 19.1}, "LC-ωPBE-D3(BJ) against ωB97M-V": {"on_each_member's_sign": {"agree": 3, "disagree": 0}, "on_each_pair's_order": {"agree": 3, "disagree": 0}, "mean_difference": 12.0, "mean_absolute_difference_as_percent_of_the_mean_size": 11.4, "mean_absolute_difference_in_changes_between_members_as_percent_of_their_mean_size": 1.9}, "ωB97M-V in C-PCM against ωB97M-V": {"on_each_member's_sign": {"agree": 3, "disagree": 0}, "on_each_pair's_order": {"agree": 3, "disagree": 0}, "mean_difference": 1.53, "mean_absolute_difference_as_percent_of_the_mean_size": 4.0, "mean_absolute_difference_in_changes_between_members_as_percent_of_their_mean_size": 18.0}}}]}